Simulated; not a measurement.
{"formula": "Ba7Sc7F34", "space_group": "C2/m", "property": "orbital make-up of the electronic states", "method": {"name": "r²SCAN, with Löwdin's projections of the states", "program": "our DFT code", "known_error": "In our tests on 61 crystals, our DFT code and VASP agreed within 0.05 eV on a centre and 1 point on a share nine times in ten, but another choice of orbitals often changes a share by 10 to 60% of itself, and typically moves a centre by 0.1 eV, or by 0.3 for an early metal's d and 0.7 for a metal's p."}, "notes": ["Our DFT code projects the states on free atoms' orbitals, made orthogonal by Löwdin's method, and our own script averages over energy, so counts and shares are approximate.", "A shell's centre is the mean energy of the middle 80% of its filled states, over all its element's atoms, and its marks are the means around their 10% and 90% points. Its count includes its share of the bonds, so a formally empty shell has one too.", "What a shell has below the lowest energy that is counted, as in the 2s bands of N, O and F, is left out, so its count can be short.", "Energies are from the valence-band top, and states are counted down to −12 eV, or −17 for Ba 5p. A shell may have gaps between its marks, so its centre is a mean and needn't be a level. Weight in a distant band can pull a mark far out, and the centre too.", "The shares of the highest filled and the lowest empty state are means over any states that are degenerate with them. Those within 0.3 eV can differ, since a flatter band nearby can outweigh that state.", "The rest of the states lies in shells that aren't named, such as most elements' outer s, or in no orbital, as between the atoms. Most metals' empty p shells aren't projected on, so their neighbours' counts and shares take in part of that weight.", "The empty d shell of Ba is projected on for the shares, and not for the counts.", "The d shells of Ba and Sc are wide enough to take in part of the neighbours' states, so their weight in the filled states can be too high.", "These states are calculated without spin–orbit coupling, which would split Ba 5p.", "The remaining notes are on the crystal's structure and ground state.", "r²SCAN can choose the wrong magnetic order, or give one to a crystal that really has none."], "caution": "The crystal's structure or ground state is in some doubt; see the notes after the results.", "values": {"filled_shells": {"Ba 5p": {"electrons_per_atom": 5.9, "centre_eV": -15.54, "lower_mark_eV": -15.7, "upper_mark_eV": -14.4}, "Sc 3d": {"electrons_per_atom": 1.1, "centre_eV": -8.75, "lower_mark_eV": -9.8, "upper_mark_eV": -2.7}, "F 2p": {"electrons_per_atom": 5.6, "centre_eV": -8.42, "lower_mark_eV": -9.5, "upper_mark_eV": -7.6}}, "shares_within_0.3_eV_of_the_valence_band_top_percent": {"Sc 3d": 93, "F 2p": 3, "Ba 5d": 1, "the rest": 3}, "shares_within_0.3_eV_of_the_conduction_band_bottom_percent": {"Sc 3d": 90, "F 2p": 7, "Ba 5d": 1, "the rest": 2}, "shares_of_the_highest_filled_state_percent": {"Sc 3d": 93, "F 2p": 3, "Ba 5d": 1, "the rest": 2}, "shares_of_the_lowest_empty_state_percent": {"Sc 3d": 90, "F 2p": 6, "Ba 5d": 3, "the rest": 1}, "other_spins_edge_below_the_valence_band_top_eV": 7.28, "other_spins_edge_above_the_conduction_band_bottom_eV": 0.1, "top_and_bottom_have_opposite_spins": false}, "structure": {"cell": {"a": 17.226, "b": 11.656, "c": 7.916, "beta": 102.68}, "sites": [["Ba", "2a", 0, 0, 0], ["Ba", "4i", 0.2612, 0, 0.1241], ["Ba", "8j", 0.145, 0.302, 0.2896], ["Sc", "2d", 0, 0.5, 0.5], ["Sc", "4i", 0.1728, 0, 0.5332], ["Sc", "8j", 0.1073, 0.2429, 0.7961], ["F", "4i", 0.1158, 0, 0.2866], ["F", "4i", 0.2539, 0, 0.7625], ["F", "4i", 0.431, 0, 0.6818], ["F", "8j", 0.0059, 0.2053, 0.1993], ["F", "8j", 0.0806, 0.3646, 0.6061], ["F", "8j", 0.1051, 0.1255, 0.6012], ["F", "8j", 0.1225, 0.371, 0.968], ["F", "8j", 0.1333, 0.1268, 0.9914], ["F", "8j", 0.2235, 0.2628, 0.8048], ["F", "8j", 0.2406, 0.1211, 0.455]], "relaxed_in": "r²SCAN", "starting_structure": "a guess, made by putting other elements into another crystal's structure, and relaxing or resizing it with learned potentials"}, "ground_state": {"method": "r²SCAN", "program": "our DFT code", "energy_above_hull_meV_per_atom": 40, "magnetic_order": "ferromagnetic", "kind_of_order_is_decided_in_this_method": false}, "notes_on_the_results": {"notes": ["The highest energy at which Ba 5p holds most of the states is −15.30 eV, and the next band begins 5.20 eV above that.", "The remaining notes are on the crystal's structure and ground state.", "The magnetic order is undecided, since the lowest states are too close to rank with confidence. The spins lie 7.9 Å or more apart and hardly couple, so they would be paramagnetic at all but the lowest temperatures.", "Without a U, the gap in r²SCAN of a compound with moments on an open d shell can be several times too narrow."]}, "run_times": {"this_property": ["Our DFT code, r²SCAN single point with density of states, 2 runs (48 atoms, 36 k-points, 252-point k-mesh for the density of states, spin-polarised): 8.2 to 8.4 min each on 16 vCPUs (AMD EPYC).", "Of these, the runs added for the analysis of the shells (methods run: r²SCAN) used 2.2 vCPU-hours.", "Of these, the runs added for the analysis of the band edges (methods run: r²SCAN) used 2.2 vCPU-hours.", "A calculation may also rest on runs that weren't added for it."]}}